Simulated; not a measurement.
{"material": "amorphous Ge₂₉As₁₃Sb₁₃Te₄₅", "family": "chalcogenide glasses", "design": {"Ge": 29, "As": 13, "Sb": 13, "Si": 0, "Ga": 0, "chalcogens": {"Te": 100}}, "nominal_atomic_percent": {"Ge": 29, "As": 13, "Sb": 13, "Te": 45.0}, "method": "One small cell of this glass, which a learned potential quenched from the melt. r²SCAN-D3 in the DFT code relaxed the atoms without spin, in a cell whose volume the potential had set, and HSE06 was run on the result. A gap lies between a cell's highest filled and lowest empty levels at Γ. The gap without tail states leaves about four orbitals per hundred atoms out of each band. The formation energy is from the elements' crystals, with no correction. The quench is many orders of magnitude faster than any real melt's, and the glass has no hydrogen or pores, so a deposited film may be denser or lighter. This composition may crystallise or unmix when it is really melted. In tests r²SCAN-D3 lowered the potential's resting cells by 20 to 75 meV/atom, so the potential's structures are approximate.", "check_against_measurements": "None of these values has been checked against measurements.", "atoms_in_the_cell": {"As": 11, "Ge": 23, "Sb": 11, "Te": 36}, "shows_crystalline_order": false, "formation_energy_ev_per_atom": 0.048, "r2scan_gap_ev": 0.594, "r2scan_gap_without_tail_states_ev": 1.021, "hse06_gap_ev": 0.839, "hse06_gap_without_tail_states_ev": 1.311, "relaxation": {"converged": true, "steps": 22, "energy_change_ev": -3.068, "largest_force_left_ev_per_angstrom": 0.03}, "structure_from_the_learned_potential": {"cubic_cell_side_angstrom": 13.667, "positions_angstrom": {"As": [[8.965, 7.456, 13.493], [0.168, 10.177, 12.686], [12.013, 0.012, 11.972], [4.726, 2.314, 1.806], [9.153, 2.827, 11.102], [4.445, 9.059, 7.283], [10.064, 1.867, 4.994], [12.941, 11.091, 7.495], [6.224, 13.288, 12.52], [0.574, 11.421, 1.103], [6.337, 2.356, 3.733]], "Ge": [[9.982, 2.461, 1.228], [2.159, 4.097, 4.527], [9.231, 9.637, 4.661], [4.226, 10.699, 5.241], [2.541, 9.427, 8.873], [11.794, 2.686, 6.546], [6.473, 10.823, 12.816], [5.937, 6.826, 7.952], [8.736, 4.891, 7.265], [0.197, 3.437, 1.199], [8.346, 7.307, 2.222], [11.645, 11.273, 12.371], [2.918, 4.767, 10.133], [5.61, 0.077, 1.194], [12.763, 8.79, 6.394], [12.366, 9.968, 2.222], [1.201, 0.482, 10.697], [1.379, 11.705, 8.914], [13.347, 13.593, 0.388], [7.497, 4.937, 2.907], [8.783, 9.883, 13.064], [4.807, 0.788, 5.303], [9.11, 1.498, 9.031]], "Sb": [[5.384, 12.613, 8.559], [4.598, 4.612, 0.047], [1.715, 7.08, 1.849], [11.811, 3.28, 11.15], [4.877, 9.668, 0.995], [5.946, 9.219, 10.686], [9.467, 0.708, 12.743], [8.01, 2.344, 6.717], [0.144, 12.183, 5.207], [2.878, 7.23, 6.053], [10.289, 11.791, 7.382]], "Te": [[7.39, 6.486, 5.693], [2.468, 1.811, 3.038], [3.266, 8.675, 11.263], [6.47, 7.211, 12.71], [8.037, 12.858, 9.7], [0.0, 5.325, 3.311], [7.745, 5.587, 9.555], [10.637, 7.714, 3.552], [11.674, 0.985, 8.548], [6.951, 9.398, 3.057], [3.93, 12.888, 11.203], [4.062, 4.944, 7.455], [1.708, 5.342, 13.227], [10.013, 4.118, 3.663], [4.134, 5.996, 3.02], [0.529, 2.12, 5.813], [10.197, 11.413, 1.016], [6.452, 12.27, 5.697], [1.234, 2.785, 9.314], [2.654, 12.559, 6.635], [1.783, 1.265, 13.265], [5.005, 1.682, 7.902], [7.625, 3.976, 0.382], [9.036, 9.227, 7.241], [11.504, 4.477, 0.078], [11.697, 5.85, 10.036], [0.859, 7.484, 8.122], [12.652, 8.141, 0.184], [10.109, 9.927, 10.792], [12.299, 1.165, 2.399], [0.904, 9.504, 4.408], [10.484, 11.96, 4.521], [7.781, 0.406, 2.649], [11.422, 5.273, 7.228], [3.899, 12.053, 2.207], [4.822, 3.237, 11.246]]}}, "structure_relaxed_by_dft": {"cubic_cell_side_angstrom": 13.667, "positions_angstrom": {"As": [[8.725, 7.485, 13.529], [0.395, 10.388, 13.17], [12.132, 13.573, 12.0], [4.44, 2.53, 1.84], [9.12, 2.592, 10.966], [4.488, 8.932, 6.947], [9.666, 1.972, 4.845], [13.292, 11.096, 7.078], [6.259, 13.568, 12.433], [0.462, 11.691, 1.575], [6.134, 2.835, 3.663]], "Ge": [[10.209, 2.6, 0.497], [1.966, 4.313, 4.702], [8.551, 9.0, 5.605], [4.252, 10.342, 4.82], [2.706, 9.712, 8.451], [11.599, 2.452, 6.292], [6.479, 11.075, 12.752], [6.096, 6.852, 8.465], [8.775, 4.896, 7.363], [0.369, 3.661, 1.021], [7.969, 7.355, 2.224], [11.788, 11.254, 12.735], [2.73, 4.522, 10.221], [5.494, 0.356, 1.09], [13.042, 8.707, 6.19], [12.451, 10.021, 2.796], [1.431, 0.198, 10.989], [1.707, 12.083, 8.209], [13.303, 0.131, 0.534], [7.559, 4.844, 2.768], [8.662, 9.984, 13.424], [4.715, 0.476, 5.234], [8.874, 1.325, 8.883]], "Sb": [[5.365, 12.336, 8.375], [4.749, 4.562, 13.663], [1.868, 7.27, 2.137], [11.919, 2.866, 10.756], [4.667, 9.879, 0.652], [6.226, 9.522, 10.537], [9.554, 0.503, 12.562], [7.778, 2.505, 6.711], [12.942, 12.477, 4.836], [2.848, 6.914, 6.256], [10.745, 11.374, 8.067]], "Te": [[7.262, 6.542, 5.964], [2.198, 1.995, 3.229], [3.527, 8.833, 10.822], [6.339, 7.355, 12.427], [7.998, 12.577, 9.468], [13.602, 5.563, 3.261], [8.198, 5.541, 9.757], [10.13, 7.953, 3.595], [11.461, 0.939, 8.393], [6.579, 9.506, 2.725], [3.948, 12.814, 11.324], [4.283, 4.865, 7.794], [2.012, 5.416, 13.254], [9.992, 4.466, 3.807], [4.047, 5.723, 3.66], [0.301, 1.389, 5.722], [10.356, 11.359, 1.298], [6.442, 12.068, 5.642], [1.288, 2.325, 9.404], [2.579, 12.416, 5.657], [1.758, 1.399, 13.368], [4.745, 1.325, 7.854], [7.946, 4.113, 0.242], [10.066, 8.631, 7.762], [11.772, 4.588, 13.236], [11.981, 5.428, 9.589], [0.784, 7.871, 8.381], [13.007, 8.296, 0.7], [10.221, 9.863, 11.236], [11.964, 1.54, 2.287], [1.388, 9.231, 4.302], [10.071, 12.308, 5.432], [7.597, 0.884, 2.615], [11.494, 5.163, 6.877], [3.826, 12.243, 1.988], [4.886, 3.205, 11.251]]}}, "run_times": ["a learned potential's quench at 0.5 K/ps in LAMMPS, 4 melts to a run, 4 runs (400 atoms): 5,782 to 7,495 s each on 4 vCPUs (AMD EPYC).", "a learned potential's quench of 6 small cells in LAMMPS (78 atoms): 263 s on 4 vCPUs (AMD EPYC).", "r²SCAN-D3 relaxation, 6 runs (78 to 81 atoms): 167 to 467 s each on 16 vCPUs (AMD EPYC, Intel Xeon).", "r²SCAN-D3 single point, 6 runs (78 to 81 atoms): 10 to 46 s each on 16 vCPUs (AMD EPYC, Intel Xeon).", "HSE06 single point, 6 runs (78 to 81 atoms): 29 to 73 s each on 16 vCPUs (AMD EPYC, Intel Xeon)."]}